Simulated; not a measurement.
{"formula": "Th2AuSi3", "space_group": "P-6m2", "property": "Bader charges", "method": {"name": "r²SCAN, with Bader's analysis of the density", "program": "our DFT code", "known_error": "In our tests on over 100 crystals, our DFT code's and VASP's mean charges of an element differed by 0.01 e in the median, and by about 0.3 e at most, in perchlorates, where our DFT code's match a calculation with all the electrons."}, "notes": ["Sites are numbered by element in the order of the structure's list, and are given only where an element's atoms differ by 0.05 e or more.", "A Bader charge is not an oxidation state: in a salt it's usually smaller, and in an alloy it also counts how the atoms share the space.", "Our own script averages the atoms' charges, and gives any maximum of the density on a bond between two like atoms of a non-metal or metalloid to those atoms.", "Electrons between the atoms, as in an electride, count as an atom's unless the density has a maximum there.", "The values leave out spin–orbit coupling."], "values": {"mean_charges_e": {"Th": 1.76, "Au": -1.63, "Si": -0.63}, "charges_of_unlike_sites_e": {"Si1": -0.9, "Si2": -0.1, "Si3": -0.89}, "mean_basin_volumes_Å3": {"Th": 22.5, "Au": 25.3, "Si": 19.2}}, "structure": {"cell": {"a": 4.233, "c": 8.232}, "sites": [["Th", "2g", 0, 0, 0.2622], ["Au", "1c", "1/3", "2/3", 0], ["Si", "1d", "1/3", "2/3", 0.5], ["Si", "1e", "2/3", "1/3", 0], ["Si", "1f", "2/3", "1/3", 0.5]], "relaxed_in": "r²SCAN", "starting_structure": "a guess, made by putting other elements into another crystal's structure, and relaxing or resizing it with learned potentials"}, "ground_state": {"method": "r²SCAN", "program": "our DFT code", "energy_above_hull_meV_per_atom": 0, "magnetic_order": "none"}, "run_times": {"this_property": ["Our DFT code, r²SCAN single point with Bader charges (6 atoms, 864 k-points): 9 s on 4 vCPUs (AMD EPYC)."]}}